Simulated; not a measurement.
{"series": "Wet etching by OH⁻, with 3 further water molecules: Si–OH on a siloxane cage", "what_changes": "the cage", "about": "These values are gathered from the members' own records, and the series may have further members that aren't given here. A pair of members is compared in the methods that have both. The methods disagree on it if two put it in opposite orders, each by more than any stated margin, and it's otherwise too close to tell if one is within that margin. Signs are counted likewise. A percentage is null where the mean size is within the margin. Agreement between methods doesn't show that they're right.", "quantities": [{"quantity": "the free-energy barrier at 25 °C, in kJ/mol, as the largest rise from the separate reactants, their complex or an intermediate", "methods_and_checks": ["Each cluster is a free molecule, whose name gives the bond that breaks after a dash, or as atoms 1 and 2 of its SMILES, and one step's rate isn't a film's etch rate. The functionals' values are def2-TZVPD single points by PySCF 2.15.1, in SMD water unless another continuum is named, on B3LYP-D4's structures, which a learned potential proposed, and with B3LYP-D4's vibrations. Any CCSD(T) is Psi4 1.11's DLPNO, with MP2's correction to the basis limit and ωB97M-V's solvation. The separate reactants are the cluster alone, and the etchant with its waters, each at 1 mol/L but for water, which is pure. Every method's barrier is along the path whose top is the lowest found by ωB97M-V, though it may start from a minimum beside that path, and every method's highest free energy is on that same path, which needn't be the lowest by the other methods. These calculations missed their check against measurements. ωB97M-V's barriers are 13 kJ/mol (17%) off on average for molecules in water, and order 49 of 53 clearly different pairs rightly, but its differences are about as far off as the measured ones are large. Against films' etch rates it's 27 kJ/mol (30%) off for Si, Ge and their compounds, and 44 (54%) too low for metals' oxides. It orders only 24 of 35 clear pairs of films rightly, and wrongly makes nitride faster than silica in dilute HF, and Ge slower than Si in H₂O₂.", "Water's own path also runs in such a bath, so a barrier above water's doesn't mean that this etchant slows the step."], "members": [{"member": "Si–OH at a corner of the cage Si₄O₆, whose other corners bear H", "note": "Associative.", "ωB97M-V": 64.1, "PBE0-D3(BJ)": 63.8, "r²SCAN-D4": 59.4, "LC-ωPBE-D3(BJ)": 62.6, "ωB97M-V in C-PCM": 65.8}, {"member": "Si–OH at a bridgehead of the cage Si(OSiH₂O)₃SiH", "note": "Associative.", "ωB97M-V": 69.5, "LC-ωPBE-D3(BJ)": 69.7}, {"member": "Si–OH at a corner of the cube Si₈O₁₂, whose other corners bear H", "note": "Associative.", "ωB97M-V": 65.3, "PBE0-D3(BJ)": 68.9, "r²SCAN-D4": 64.6, "LC-ωPBE-D3(BJ)": 67.8, "ωB97M-V in C-PCM": 64.0}]}, {"quantity": "the path's highest free energy above the separate reactants at 25 °C, in kJ/mol", "methods_and_checks": ["Each cluster is a free molecule, whose name gives the bond that breaks after a dash, or as atoms 1 and 2 of its SMILES, and one step's rate isn't a film's etch rate. The functionals' values are def2-TZVPD single points by PySCF 2.15.1, in SMD water unless another continuum is named, on B3LYP-D4's structures, which a learned potential proposed, and with B3LYP-D4's vibrations. Any CCSD(T) is Psi4 1.11's DLPNO, with MP2's correction to the basis limit and ωB97M-V's solvation. The separate reactants are the cluster alone, and the etchant with its waters, each at 1 mol/L but for water, which is pure. Every method's barrier is along the path whose top is the lowest found by ωB97M-V, though it may start from a minimum beside that path, and every method's highest free energy is on that same path, which needn't be the lowest by the other methods. These calculations missed their check against measurements. ωB97M-V's barriers are 13 kJ/mol (17%) off on average for molecules in water, and order 49 of 53 clearly different pairs rightly, but its differences are about as far off as the measured ones are large. Against films' etch rates it's 27 kJ/mol (30%) off for Si, Ge and their compounds, and 44 (54%) too low for metals' oxides. It orders only 24 of 35 clear pairs of films rightly, and wrongly makes nitride faster than silica in dilute HF, and Ge slower than Si in H₂O₂.", "Water's own path also runs in such a bath, so a barrier above water's doesn't mean that this etchant slows the step."], "members": [{"member": "Si–OH at a corner of the cage Si₄O₆, whose other corners bear H", "ωB97M-V": 28.6, "PBE0-D3(BJ)": 29.1, "r²SCAN-D4": 22.6, "LC-ωPBE-D3(BJ)": 32.7, "ωB97M-V in C-PCM": 28.4}, {"member": "Si–OH at a bridgehead of the cage Si(OSiH₂O)₃SiH", "PBE0-D3(BJ)": 56.3, "r²SCAN-D4": 46.5, "LC-ωPBE-D3(BJ)": 58.1, "ωB97M-V in C-PCM": 48.8}, {"member": "Si–OH at a corner of the cube Si₈O₁₂, whose other corners bear H", "ωB97M-V": 46.1, "r²SCAN-D4": 43.6, "LC-ωPBE-D3(BJ)": 53.8, "ωB97M-V in C-PCM": 44.4}]}]}